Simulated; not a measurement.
{"formula": "RbAcPd6O8", "space_group": "Pm-3", "property": "plasma frequency and Fermi velocity", "method": {"name": "r²SCAN", "program": "The DFT code and BoltzTraP2 26.3.1", "known_error": "In our tests on 28 metals, its plasma frequencies missed the measured ones by 13% in the median and were mostly too high, most of all in the magnets Fe and FeSn, at 1.7 and 2.6 times the measured."}, "notes": ["BoltzTraP2 interpolated the bands from 425 irreducible k-points. The sums over the Fermi surface are at 300 K, without spin–orbit coupling. The plasma frequency is Drude's, unscreened. All electrons are taken to have one mean free path λ, which isn't calculated. Correlations that make electrons heavier are left out."], "caution": "Some of these results are doubtful; see the notes after them.", "values": {"plasma_frequency_eV": 1.0, "rms_fermi_velocity_1e5_m_per_s": 1.71, "resistivity_times_mean_free_path_1e-16_ohm_m2": 94.2}, "structure": {"cell": {"a": 5.94}, "sites": [["Rb", "1a", 0, 0, 0], ["Ac", "1b", 0.5, 0.5, 0.5], ["Pd", "6f", 0.2471, 0, 0.5], ["O", "8i", 0.2553, 0.2553, 0.2553]], "relaxed_in": "r²SCAN", "starting_structure": "a guess, made by putting other elements into a known structure and scaling its cell"}, "ground_state": {"method": "r²SCAN", "program": "dft", "energy_above_hull_meV_per_atom": 62, "magnetic_order": "none"}, "notes_on_the_results": {"notes": ["On their own k-mesh, these sums have 0.17 states per eV and atom at the Fermi level.", "In this method it has few carriers, whose number rests on a slight overlap of the bands, so these figures are only rough.", "The remaining notes are on the crystal's structure and ground state.", "The ground state's bands, in r²SCAN, touch or overlap only slightly, and that functional can close a real gap."]}, "run_times": {"this_property": ["r²SCAN single point with band energies (16 atoms, 250 k-points, bands at 35 k-points): 48 s on 4 vCPUs (Intel Xeon).", "r²SCAN single point with band energies, 6 runs (16 atoms, 250 k-points): from 7 s (bands at 69 k-points) to 56 s (bands at 425 k-points) on 16 vCPUs, summing to 3.4 min.", "BoltzTraP2, band interpolation and Boltzmann transport, 4 runs (16 atoms, 4 bands): from 3 s (35 irreducible k-points) to 4 s (425 irreducible k-points) on 4 vCPUs (AMD EPYC), summing to 14 s.", "Together these used 59 vCPU-minutes."]}}